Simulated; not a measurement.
{"subject": "Diffusion of W in place of Al, with one Al vacancy, along the (112)[1-10] symmetric tilt boundary of CuAl2 (θ phase)", "series": ["Vacancies, alone or with a guest, diffusing along the (112)[1-10] symmetric tilt boundary of CuAl2 (θ phase), in which the moving element changes", "Diffusion of W in place of Al, with one Al vacancy, along grain boundaries of CuAl2 (θ phase), in which the boundary changes"], "method": "Plane-wave PAW r²SCAN, at a cutoff of 450 eV, with no spin–orbit coupling, zero-point energy, tunnelling or entropy. The periodic cell has 138 sites and one defect, 9.8 Å from its images. Its size is fixed, as are the atoms at its second boundary, 12.1 Å away. The perfect crystal's cell has 96 sites, and meshes that are about as dense. A learned potential proposed the defect's forms and the hops between them, some of several atoms at once, within about 4.5 Å of the boundary. An optimiser of ours then relaxed on r²SCAN's forces the forms that might be lowest, and the forms and saddles of the lowest routes, aiming at 0.03 eV/Å, on 6 k-points and with a Gaussian smearing of 0.25 eV. It passed by those of the host's hops that the potential, corrected by the case's DFT results, put about 0.3 eV or more under their route's top. For some lesser hop it found only a path that stays under the route's top, and no saddle. Hops in which atoms pass from site to site in a ring round the cell, or that take an antisite about half its width from the rest of the defect, were left out. Each relaxed hop was traced from end to end, in steps that move no atom by more than about 1 Å, so a short one may have no points but its ends and its top. No frequencies were calculated. Each energy is a single point on 31 k-points, with a search for lower electronic states, extrapolated from a smearing of 0.15 eV. There the program solves a few k-points and interpolates to the rest, and the search's trials take a coarser mesh. The other methods are such single points on r²SCAN's deciding structures, on 31 k-points, scaled to their own volume of CuAl2: PBEsol (360 eV, lengths × 1.0011) and RPBE (360 eV, lengths × 1.0199). Lengths, charges and moments are r²SCAN's. A route is a chain of hops that carries W on without end, at least partly along the named direction, and its migration barrier is its highest point over that defect's lowest form. A guest and its vacancy or extra atom travel together, within about half the cell's width, so routes on which they part are left out. Of the host's atoms only Al was sent from site to site, so forms and routes with antisites weren't sought, though any that turned up count. They could raise or lower the barrier. Each migration barrier counts from the lowest state in its own cell, so where the boundary binds the mover it can have a higher one than the crystal and still carry more.", "known_errors": "In random cases without a gap, a second search, twice as hard and on another potential, changed the easiest direction's value by 0.03 eV on average (2% of the mean value), and by over 0.1 eV in 4 of 32, and the other direction's by 0.02 eV on average (1% of the mean value), and by over 0.1 eV in 3 of 32. In tests, mostly of metals' grain boundaries, a new search in a cell of about twice the area changed the easiest direction's value by 0.15 eV on average (8% of the mean value), and by over 0.1 eV in 7 of 12, and the other direction's by 0.13 eV on average (6% of the mean value), and by over 0.1 eV in 3 of 11. One ordered boundary or interface at 0 K isn't a real one, which is more disordered and has many routes. ", "lab_check": "Too few measurements could be compared to pass or fail our migration barriers in conducting compounds. The mean error of r²SCAN was 1.56 eV for 3 loosely measured activation energies of guests in films of TiN (205% of their size, with all of ours too high). Such measurements disagree widely, and a film may have open gaps between its grains.", "clean_boundary": {"method": "r²SCAN", "crystal": "θ phase", "disorientation_deg": 59.03, "energy_J_m2": 0.232, "excess_volume_A": 0.06, "roomiest_hole_radius_A": 2.33, "roomiest_hole_radius_in_the_bulk_A": 1.85, "repeat_in_coincidence_cells": 2, "found_by": "A search of 14,672 trials on interatomic potentials, ranked by the learned PET-MAD, varied the grains' slide, the boundary's number of atoms and its repeat, at the crystal's composition. r²SCAN relaxed the lowest candidates, and this is the lowest of those that ended soundly, or the simplest that ties with it."}, "doubts": ["At the boundary a lone Al vacancy's lowest form has antisites in r²SCAN. Those weren't sought systematically beside the guest, so the pair may be only metastable, and its values don't compare with that vacancy's.", "Some of these results are doubtful; see the notes after them."], "in_the_perfect_crystal": [{"defect": "W in place of Al, with one Al vacancy", "searched": {"PET-MAD": {"starts": 122, "forms": 29, "paths": 75}, "r²SCAN": {"forms": 4, "paths": 2, "further_tops_looked_at": 8}}, "forms": [{"form": "A", "W": {"neighbours_A": {"Al": [2.78, 2.78, 2.79, 2.79, 2.87, 2.88, 3.2, 3.21], "Cu": [3.01, 3.02, 3.02, 3.03, 3.37, 3.37, 3.38, 3.38]}, "next_atom_beyond_those_A": 3.96, "Voronoi_volume_A3": 18.7, "from_the_nearest_Al_site_A": 1.04, "Bader_charge_e": -0.68, "moment_muB": 0.0}, "emptiest_Al_site_before_it_was_emptied": {"neighbours_A": {"Cu": [2.56, 2.56, 2.56, 2.56], "Al": [2.7, 2.85, 2.85, 3.07, 3.07, 3.07, 3.07, 3.19, 3.19, 3.19, 3.19]}, "next_atom_beyond_those_A": 4.24, "Voronoi_volume_A3": 15.6}, "nearest_atom_to_that_site_now_A": 1.66, "W_to_that_A": 1.66, "over_the_lowest_form_eV": {"r²SCAN": 0.0}}, {"form": "B", "W": {"neighbours_A": {"Al": [2.57, 2.82, 2.9, 2.9, 2.91, 2.91, 3.05, 3.05, 3.34, 3.34], "Cu": [2.67, 2.67, 2.71, 2.71]}, "next_atom_beyond_those_A": 4.06, "Voronoi_volume_A3": 16.2, "from_the_nearest_Al_site_A": 0.23, "Bader_charge_e": -0.83, "moment_muB": 0.0}, "emptiest_Al_site_before_it_was_emptied": {"neighbours_A": {"Cu": [2.56, 2.56, 2.56, 2.56], "Al": [2.7, 2.85, 2.85, 3.07, 3.07, 3.07, 3.07, 3.19, 3.19, 3.19, 3.19]}, "next_atom_beyond_those_A": 4.24, "Voronoi_volume_A3": 15.6}, "nearest_atom_to_that_site_now_A": 2.58, "W_to_that_A": 2.97, "over_the_lowest_form_eV": {"r²SCAN": 0.48}}], "main_hops": [{"hop": 1, "between_forms": ["B", "B"], "atoms_that_move_A": [["W", 3.11]], "W_at_the_top": {"neighbours_A": {"Cu": [2.48, 2.48]}, "next_atom_beyond_those_A": 2.74, "Voronoi_volume_A3": 17.0, "Bader_charge_e": -1.08, "moment_muB": 0.0}, "top_over_its_two_ends_eV": {"r²SCAN": [0.83, 0.83]}, "top_over_the_lowest_form_eV": {"r²SCAN": 1.31}}], "lowest_route_in_any_direction": {"hops_in_a_repeat": 9, "repeat_A": 4.87, "highest_hop": 1, "migration_barrier_eV": {"r²SCAN": 1.31, "PBEsol": 1.18, "RPBE": 1.06}}}], "at_the_boundary": [{"defect": "W in place of Al, with one Al vacancy", "searched": {"PET-MAD": {"starts": 732, "forms": 519, "paths": 481}, "r²SCAN": {"forms": 65, "paths": 23, "further_tops_looked_at": 22}}, "forms": [{"form": "A", "W": {"height_A": 0.79, "neighbours_A": {"Cu": [2.65, 2.84, 2.84, 2.89, 3.32], "Al": [2.68, 2.69, 2.73, 2.77, 2.79, 2.81, 2.88, 2.9, 3.11, 3.22]}, "next_atom_beyond_those_A": 4.3, "Voronoi_volume_A3": 15.2, "from_the_nearest_Al_site_A": 0.28, "moment_muB": 0.0}, "antisites": ["Cu on Al, 2.5 Å from the empty site"], "atoms_between_sites": ["Al"], "element_of_the_empty_site": "Cu", "emptiest_Al_site_before_it_was_emptied": {"height_A": 0.22, "neighbours_A": {"Cu": [2.43, 2.46, 2.49], "Al": [2.66, 2.68, 2.82, 2.92, 2.94, 2.96, 2.99, 3.01, 3.06]}, "next_atom_beyond_those_A": 3.76, "Voronoi_volume_A3": 14.9}, "nearest_atom_to_that_site_now_A": 0.06, "W_to_that_A": 2.85, "host_atoms_well_off_their_sites": 1, "over_the_lowest_form_eV": {"r²SCAN": 0.0}}, {"form": "B", "W": {"height_A": 0.37, "neighbours_A": {"Al": [2.56, 2.6, 2.61, 2.64, 2.69, 2.71, 2.73], "Cu": [2.58, 2.58, 2.73, 2.75]}, "next_atom_beyond_those_A": 3.56, "Voronoi_volume_A3": 13.8, "from_the_nearest_Al_site_A": 1.58, "moment_muB": 0.0}, "emptiest_Al_site_before_it_was_emptied": {"height_A": 0.22, "neighbours_A": {"Cu": [2.43, 2.46, 2.49], "Al": [2.66, 2.68, 2.82, 2.92, 2.94, 2.96, 2.99, 3.01, 3.06]}, "next_atom_beyond_those_A": 3.76, "Voronoi_volume_A3": 14.9}, "nearest_atom_to_that_site_now_A": 0.7, "W_to_that_A": 4.11, "host_atoms_well_off_their_sites": 5, "over_the_lowest_form_eV": {"r²SCAN": 1.07}}, {"form": "C", "W": {"height_A": 0.2, "neighbours_A": {"Al": [2.54, 2.57, 2.61, 2.75, 2.99, 3.02, 3.08], "Cu": [2.71, 2.73, 2.97, 3.02]}, "next_atom_beyond_those_A": 3.22, "Voronoi_volume_A3": 16.1, "from_the_nearest_Al_site_A": 0.88, "moment_muB": 0.0}, "emptiest_Al_site_before_it_was_emptied": {"height_A": 0.22, "neighbours_A": {"Cu": [2.43, 2.46, 2.49], "Al": [2.66, 2.68, 2.82, 2.92, 2.94, 2.96, 2.99, 3.01, 3.06]}, "next_atom_beyond_those_A": 3.76, "Voronoi_volume_A3": 14.9}, "nearest_atom_to_that_site_now_A": 1.79, "W_to_that_A": 2.84, "host_atoms_well_off_their_sites": 1, "over_the_lowest_form_eV": {"r²SCAN": 1.22}}], "main_hops": [{"hop": 1, "between_forms": ["one that isn't listed", "one that isn't listed"], "atoms_that_move_A": [["W", 2.72], ["Cu", 2.53], ["Al", 1.44]], "W_at_the_top": {"height_A": 0.39, "neighbours_A": {"Al": [2.55, 2.57, 2.62, 2.63, 2.69], "Cu": [2.58, 2.6, 2.73, 2.94]}, "next_atom_beyond_those_A": 3.41, "Voronoi_volume_A3": 16.2, "moment_muB": -0.0}, "top_over_the_lowest_form_eV": {"r²SCAN": 2.07}}, {"hop": 2, "between_forms": ["B", "C"], "atoms_that_move_A": [["W", 2.38], ["Al", 2.01], ["Al", 1.2], ["Cu", 1.12], ["Cu", 1.09], ["Al", 1.0], ["Al", 0.81]], "W_at_the_top": {"height_A": 0.33, "neighbours_A": {"Al": [2.5, 2.57, 2.57, 2.58, 2.77, 2.87, 3.14], "Cu": [2.7, 2.76, 3.01, 3.04]}, "next_atom_beyond_those_A": 3.59, "Voronoi_volume_A3": 15.4, "moment_muB": 0.0}, "top_over_its_two_ends_eV": {"r²SCAN": [1.03, 0.88]}, "top_over_the_lowest_form_eV": {"r²SCAN": 2.1}}], "lowest_route_along_[1-10]": {"highest_hop": 2, "migration_barrier_eV": {"r²SCAN": 2.1, "PBEsol": 1.97, "RPBE": 1.7}}, "lowest_route_along_[11-1]": {"highest_hop": 2, "migration_barrier_eV": {"r²SCAN": 2.1, "PBEsol": 1.97, "RPBE": 1.7}}}], "result": {"in the perfect crystal": {"migration_barrier_eV": {"r²SCAN": 1.31, "PBEsol": 1.18, "RPBE": 1.06}}, "along [1-10]": {"migration_barrier_eV": {"r²SCAN": 2.1, "PBEsol": 1.97, "RPBE": 1.7}}, "along [11-1]": {"migration_barrier_eV": {"r²SCAN": 2.1, "PBEsol": 1.97, "RPBE": 1.7}}, "segregation_energy_eV_negative_if_bound": {"r²SCAN": -1.25, "PBEsol": -1.41, "RPBE": -1.27}, "easiest_top_over_the_lowest_state_in_the_perfect_crystal_eV": {"r²SCAN": 0.85, "PBEsol": 0.56, "RPBE": 0.42}, "easiest_direction_less_the_perfect_crystal_eV": {"r²SCAN": 0.79, "PBEsol": 0.79, "RPBE": 0.64}, "agreement": "The methods agree on the sign. In r²SCAN, PBEsol and RPBE the migration barrier is higher along the boundary. They span 0.15 eV, or 19% of the largest.", "with_the_segregation_energy_counted": {"about": "That difference plus the segregation energy is the change in the activation energy of the flux that this defect carries, while it's dilute and in equilibrium with the perfect crystal. A strongly bound one soon fills its sites, and then gains less. Another defect may carry more.", "easiest_direction_less_the_perfect_crystal_eV": {"r²SCAN": -0.46, "PBEsol": -0.62, "RPBE": -0.64}, "agreement": "The methods agree on the sign. In r²SCAN, PBEsol and RPBE that flux has a lower activation energy along the boundary. They span 0.18 eV, or 28% of the largest."}, "log10_rates": {"about": "The common logarithm of (kT/h) exp(−E/kT), per second, with that migration barrier as E. The prefactor is assumed, and entropies and correlation are left out, so it may be off by a few powers of ten. It's for a defect that is already there.", "at_100_C": {"easiest direction": {"r²SCAN": -15.5, "PBEsol": -13.7, "RPBE": -10.1, "spread": 5.4}, "perfect crystal": {"r²SCAN": -4.8, "PBEsol": -3.0, "RPBE": -1.4, "spread": 3.4}}, "at_400_C": {"easiest direction": {"r²SCAN": -2.6, "PBEsol": -1.6, "RPBE": 0.4, "spread": 3.0}, "perfect crystal": {"r²SCAN": 3.3, "PBEsol": 4.3, "RPBE": 5.2, "spread": 1.9}}}}, "structures": {"of": "W in place of Al, with one Al vacancy, at the boundary, relaxed in r²SCAN", "cell_A": [[8.4873, 4.8752, 0.0], [0.0, 9.7504, 0.0], [0.0, 0.0, 24.1337]], "boundary_at_z_A": 12.07, "symbols": "Cu Cu Cu Cu Cu Cu Cu Cu Cu Cu Cu Al Al Al Al Al Al Al Al Al Al Al Al Al Al Al Cu Cu Cu Cu Cu Cu Cu Cu Cu Cu Cu Cu Cu Cu Cu Cu Cu Cu Cu Cu Cu Cu Cu Cu Cu Cu Cu Cu Cu Cu Cu Cu Cu Cu Cu Al Al Al Al Al Al Al Al Al Al Al Al Al Al Al Al Al Al Al Al Al Al Al Al Al Al Al Al Al Al Al Al Al Al Al Al Al Al Al Al Al Al Al Al Al Al Al Al Al Al Al Al Al Al Al Al Al Al Al Al Al Al Al Al Al Al Al Al Al Al Al Al Al Al Al W", "lowest_form_A": [[2.21, 10.49, 0.03], [5.4, 8.66, 0.21], [7.33, 7.24, 1.54], [7.44, 12.09, 1.56], [3.24, 7.19, 1.64], [3.24, 2.31, 1.65], [5.28, 12.27, 22.18], [5.28, 7.36, 22.19], [1.08, 7.25, 22.24], [1.07, 2.35, 22.29], [2.49, 5.52, 24.07], [5.26, 6.21, 0.24], [5.37, 11.35, 0.3], [1.02, 3.48, 0.87], [1.04, 8.43, 1.06], [6.68, 4.68, 1.79], [3.84, 9.62, 1.83], [6.82, 9.65, 1.85], [3.94, 4.65, 1.85], [4.6, 9.84, 22.17], [7.44, 8.48, 22.81], [7.35, 13.24, 23.09], [3.24, 3.05, 23.46], [3.14, 7.98, 23.46], [8.26, 5.86, 23.91], [8.46, 10.73, 23.94], [7.45, 6.04, 3.77], [7.49, 10.92, 3.82], [3.23, 6.01, 3.83], [3.23, 10.89, 3.85], [7.49, 4.84, 5.89], [7.48, 9.72, 5.92], [3.24, 9.7, 5.94], [3.23, 4.8, 5.92], [7.47, 13.44, 8.03], [7.51, 8.51, 8.0], [3.23, 8.5, 8.03], [3.25, 3.62, 8.03], [3.22, 2.39, 10.17], [3.24, 7.24, 10.12], [7.46, 7.37, 10.19], [7.51, 12.21, 10.17], [6.06, 9.16, 12.12], [8.74, 3.94, 11.81], [3.24, 6.01, 12.38], [1.11, 7.37, 13.62], [1.22, 2.63, 13.68], [5.08, 7.49, 13.67], [5.29, 12.29, 13.74], [1.01, 8.61, 15.79], [1.01, 3.76, 15.87], [5.21, 8.64, 15.86], [5.26, 3.82, 15.78], [0.99, 9.82, 17.87], [1.0, 4.94, 17.94], [5.28, 4.96, 17.91], [5.24, 9.84, 17.96], [1.0, 1.25, 19.99], [1.0, 6.13, 20.0], [5.26, 6.16, 20.02], [5.25, 11.03, 20.05], [1.13, 5.89, 2.41], [1.09, 1.12, 2.43], [5.35, 12.12, 3.09], [5.32, 7.29, 3.1], [8.25, 13.32, 3.8], [8.25, 8.43, 3.81], [2.43, 3.53, 3.84], [2.45, 8.41, 3.85], [5.35, 4.73, 4.49], [5.36, 9.61, 4.5], [1.1, 1.22, 5.26], [1.12, 6.1, 5.26], [6.73, 7.28, 5.91], [6.73, 12.16, 5.92], [4.0, 7.25, 5.93], [4.01, 2.38, 5.92], [1.1, 8.46, 6.6], [1.12, 3.56, 6.58], [5.36, 4.89, 7.32], [5.36, 9.79, 7.35], [8.31, 11.02, 7.99], [8.21, 6.09, 8.05], [2.44, 10.95, 8.05], [2.5, 6.06, 8.02], [5.38, 7.24, 8.62], [5.39, 12.16, 8.68], [1.12, 8.68, 9.43], [1.15, 3.79, 9.41], [6.8, 9.87, 9.91], [6.89, 4.87, 10.4], [3.99, 9.74, 10.06], [4.04, 4.81, 10.1], [1.08, 6.28, 11.1], [1.13, 1.34, 11.04], [5.37, 11.73, 11.4], [5.36, 6.84, 11.34], [0.03, 3.85, 11.93], [3.02, 8.44, 12.24], [3.22, 3.36, 12.41], [7.44, 11.11, 13.09], [1.5, 9.95, 13.7], [5.22, 4.96, 13.37], [1.64, 5.02, 13.87], [4.37, 10.0, 13.9], [7.34, 8.55, 14.42], [7.48, 13.67, 14.25], [3.19, 2.51, 15.19], [3.11, 7.33, 15.14], [0.21, 1.37, 15.74], [0.21, 6.22, 15.84], [6.03, 11.1, 15.86], [5.99, 6.25, 15.7], [3.11, 9.9, 16.52], [3.13, 5.04, 16.55], [7.38, 13.44, 17.17], [7.35, 8.58, 17.24], [1.76, 7.38, 17.89], [1.78, 2.5, 17.91], [4.48, 7.39, 17.94], [4.51, 12.29, 17.9], [7.38, 6.22, 18.54], [7.37, 11.1, 18.57], [3.12, 9.73, 19.34], [3.14, 4.87, 19.35], [0.2, 3.62, 19.98], [0.21, 8.52, 19.97], [6.04, 3.69, 20.02], [6.02, 8.58, 20.05], [3.13, 7.4, 20.67], [3.13, 2.52, 20.68], [7.38, 5.93, 21.36], [7.39, 10.93, 21.39], [1.72, 4.76, 21.9], [1.76, 9.66, 21.91], [4.54, 4.93, 22.06], [7.51, 6.27, 12.86]], "top_of_the_easiest_route_A": [[2.21, 10.49, 0.03], [5.4, 8.66, 0.21], [7.33, 7.24, 1.54], [7.44, 12.09, 1.56], [3.24, 7.19, 1.64], [3.24, 2.31, 1.65], [5.28, 12.27, 22.18], [5.28, 7.36, 22.19], [1.08, 7.25, 22.24], [1.07, 2.35, 22.29], [2.49, 5.52, 24.07], [5.26, 6.21, 0.24], [5.37, 11.35, 0.3], [1.02, 3.48, 0.87], [1.04, 8.43, 1.06], [6.68, 4.68, 1.79], [3.84, 9.62, 1.83], [6.82, 9.65, 1.85], [3.94, 4.65, 1.85], [4.6, 9.84, 22.17], [7.44, 8.48, 22.81], [7.35, 13.24, 23.09], [3.24, 3.05, 23.46], [3.14, 7.98, 23.46], [8.26, 5.86, 23.91], [8.46, 10.73, 23.94], [7.45, 6.05, 3.76], [7.49, 10.95, 3.8], [3.23, 6.02, 3.81], [3.22, 10.91, 3.82], [7.49, 4.89, 5.89], [7.5, 9.75, 5.88], [3.24, 9.73, 5.88], [3.22, 4.84, 5.9], [7.51, 13.51, 8.01], [7.51, 8.58, 7.99], [3.22, 8.52, 7.93], [3.27, 3.68, 8.01], [3.28, 2.39, 10.05], [3.14, 7.44, 10.13], [7.37, 7.43, 10.25], [7.54, 12.36, 10.11], [6.04, 9.14, 12.0], [7.15, 3.57, 12.32], [3.0, 7.42, 12.61], [0.82, 7.34, 13.7], [1.0, 2.42, 13.63], [5.27, 7.34, 13.72], [5.18, 12.29, 13.73], [1.0, 8.52, 15.87], [0.99, 3.68, 15.79], [5.21, 8.51, 15.91], [5.19, 3.72, 15.88], [0.99, 9.74, 17.94], [0.98, 4.86, 17.92], [5.24, 4.9, 17.98], [5.23, 9.77, 17.98], [1.0, 1.22, 20.02], [0.98, 6.08, 20.01], [5.25, 6.12, 20.06], [5.24, 10.99, 20.07], [1.12, 5.89, 2.4], [1.08, 1.11, 2.41], [5.35, 12.15, 3.08], [5.32, 7.3, 3.09], [8.26, 13.36, 3.79], [8.25, 8.44, 3.79], [2.42, 3.55, 3.82], [2.44, 8.42, 3.83], [5.36, 4.76, 4.48], [5.36, 9.63, 4.43], [1.1, 1.26, 5.23], [1.12, 6.14, 5.23], [6.73, 7.32, 5.9], [6.72, 12.22, 5.88], [4.0, 7.28, 5.87], [4.0, 2.43, 5.88], [1.11, 8.51, 6.59], [1.12, 3.6, 6.56], [5.37, 4.94, 7.31], [5.4, 9.83, 7.18], [8.35, 11.1, 7.89], [8.23, 6.18, 8.06], [2.44, 11.01, 7.95], [2.51, 6.13, 8.01], [5.37, 7.24, 8.58], [5.43, 12.19, 8.59], [1.19, 8.87, 9.6], [1.15, 3.82, 9.36], [7.21, 9.98, 10.01], [6.76, 4.96, 10.21], [4.49, 9.7, 9.63], [3.81, 4.89, 10.19], [1.05, 6.47, 11.22], [5.4, 11.64, 11.36], [5.15, 6.88, 11.35], [0.11, 3.95, 11.95], [1.61, 9.69, 13.73], [3.08, 3.08, 12.37], [7.29, 10.97, 13.31], [7.33, 6.08, 12.93], [1.0, 11.21, 11.03], [4.58, 4.99, 13.66], [1.81, 5.06, 13.8], [4.46, 9.8, 13.96], [7.32, 8.51, 14.48], [7.35, 13.6, 14.65], [3.1, 2.4, 15.22], [3.09, 7.3, 15.14], [0.27, 1.24, 15.82], [0.18, 6.11, 15.86], [5.95, 11.03, 15.89], [6.02, 6.13, 15.88], [3.1, 9.82, 16.53], [3.1, 4.98, 16.52], [7.35, 13.36, 17.35], [7.36, 8.49, 17.27], [1.75, 7.29, 17.93], [1.74, 2.43, 17.92], [4.46, 7.32, 17.98], [4.46, 12.22, 17.98], [7.37, 6.15, 18.59], [7.36, 11.0, 18.6], [3.12, 9.7, 19.36], [3.11, 4.83, 19.35], [0.19, 3.59, 19.99], [0.21, 8.47, 20.02], [6.03, 3.66, 20.05], [6.02, 8.54, 20.07], [3.12, 7.36, 20.68], [3.12, 2.48, 20.69], [7.38, 5.94, 21.38], [7.38, 10.93, 21.4], [1.72, 4.74, 21.91], [1.75, 9.65, 21.93], [4.54, 4.92, 22.09], [3.18, 0.28, 11.74]]}, "notes_on_the_results": {"doubts": ["For W in place of Al, with one Al vacancy, at the boundary: its lowest form has an atom on another element's site, and might come apart. Such forms weren't sought systematically, so other cells may have one that was missed. In r²SCAN, at the relaxations' settings, it lies 0.24 eV under the lowest relaxed form with none, from which its barriers would be that much lower. The relaxed hops of its routes don't pass that form, so its barriers assume equilibrium between the forms, and leaving it may take more.", "For W in place of Al, with one Al vacancy, at the boundary: its route along [1-10] passes a form with an atom on another element's site, and such routes weren't sought systematically.", "For W in place of Al, with one Al vacancy, at the boundary: its route along [11-1] passes a form with an atom on another element's site, and such routes weren't sought systematically.", "For W in place of Al, with one Al vacancy, at the boundary: its highest hop along [1-10] moves 7 atoms at once, by 9.6 Å in all, in a cell only 9.8 Å wide, so its barrier may depend on that width.", "For W in place of Al, with one Al vacancy, at the boundary: its highest hop along [11-1] moves 7 atoms at once, by 9.6 Å in all, in a cell only 9.8 Å wide, so its barrier may depend on that width."]}, "run_times": ["search for forms and paths on the learned potential PET-MAD, 2 runs (137 atoms): 65 to 6,904 s each on 16 vCPUs (AMD EPYC, AMD EPYC 9755).", "r²SCAN relaxations of forms, paths and saddles in the DFT code, 34 runs (137 atoms): 13 to 499 s each on one H100.", "force constants on the learned potential PET-MAD, from which DFT's optimiser starts, 26 runs (137 atoms): 37 to 300 s each on 8 vCPUs (AMD EPYC, AMD EPYC 9755, Intel Xeon).", "search for forms and paths on the learned potential PET-MAD, 25 runs (95 to 137 atoms): 2 to 1,055 s each on 8 vCPUs (AMD EPYC, AMD EPYC 9755, Intel Xeon).", "r²SCAN single point, with a search for lower electronic states, in the DFT code, 8 runs (95 to 137 atoms): 19 to 41 s each on one H100.", "PBEsol stresses of the perfect crystal, for its lattice, in the DFT code (6 atoms): 51 s on 16 vCPUs (AMD EPYC).", "PBEsol single point, with a search for lower electronic states, in the DFT code, 5 runs (95 to 137 atoms): 16 to 22 s each on one H100.", "RPBE stresses of the perfect crystal, for its lattice, in the DFT code (6 atoms): 49 s on 16 vCPUs (AMD EPYC).", "RPBE single point, with a search for lower electronic states, in the DFT code, 6 runs (95 to 138 atoms): 15 to 34 s each on one H100.", "r²SCAN single point, with a search for lower electronic states, in the DFT code (138 atoms): 25 s on one H200.", "PBEsol single point, with a search for lower electronic states, in the DFT code (138 atoms): 15 s on one H200.", "r²SCAN relaxations of forms, paths and saddles in the DFT code, 12 runs (95 atoms): 161 to 2,680 s each on 8 vCPUs (AMD EPYC, AMD EPYC 9755, Intel Xeon).", "r²SCAN single point, with a search for lower electronic states, in the DFT code (96 atoms): 247 s on 8 vCPUs (AMD EPYC).", "PBEsol single point, with a search for lower electronic states, in the DFT code (96 atoms): 120 s on 8 vCPUs (AMD EPYC).", "RPBE single point, with a search for lower electronic states, in the DFT code (96 atoms): 129 s on 8 vCPUs (AMD EPYC)."]}